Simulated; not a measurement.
{"series": "Paramagnetic B as an interstitial, at the charge 0, with S = 1/2", "what_changes": "the host or the site, and with them perhaps the atom that holds the spin", "about": "These values are gathered from the members' own records, and the series may have further members that aren't given here. A pair of members is compared in the methods that have both. The methods disagree on it if two put it in opposite orders, each by more than any stated margin, and it's otherwise too close to tell if one is within that margin. Signs are counted likewise. A percentage is null where the mean size is within the margin. Agreement between methods doesn't show that they're right.", "quantities": [{"quantity": "the isotropic hyperfine coupling of ¹¹B, in MHz", "methods_and_checks": ["These are calculated by DFT in VASP, in HSE06, a dielectric-dependent PBE0, r²SCAN and PBEsol, all at HSE06's static structure, with no spin–orbit coupling. Even in the hybrids, a small isotropic part can be off by tens of per cent or more for that reason, as each record's tests on radicals show. Each cell has one k-point. For the same spin density a coupling goes as 1/S. Against measured couplings, HSE06's median error in size was 7% for nuclei other than transition-metal guests' own, which passed our check, and 39% for those, which missed it: d³ and d⁵ ions were too small, and the d⁷ and d⁸ ions of Co, Ni and Cu too large."], "members": [{"member": "B_i(0) in 4H-SiC", "note": "never the lowest charge", "HSE06": -20.8, "DD-PBE0": -18.7, "r²SCAN": -13.6, "PBEsol": -12.3}, {"member": "B_i(0) in SiGe, ordered as zinc blende (the real alloy is random)", "note": "never the lowest charge", "HSE06": 0.41, "DD-PBE0": 0.71, "r²SCAN": 5.12, "PBEsol": 0.52}, {"member": "B_i(0) in monoclinic HfO₂", "note": "never the lowest charge", "HSE06": 92.4, "DD-PBE0": 91.7, "r²SCAN": 135.0, "PBEsol": 82.2}, {"member": "B_i(0) in silicon", "note": "never the lowest charge", "HSE06": 35.5, "DD-PBE0": 29.6, "PBEsol": 24.5}]}, {"quantity": "the net spin in the space that is nearer to the guest than to any other atom, in electrons", "methods_and_checks": ["These are calculated by DFT in VASP, in HSE06, a dielectric-dependent PBE0, r²SCAN and PBEsol, all at HSE06's static structure, with no spin–orbit coupling. Even in the hybrids, a small isotropic part can be off by tens of per cent or more for that reason, as each record's tests on radicals show. Each cell has one k-point. For the same spin density a coupling goes as 1/S. Against measured couplings, HSE06's median error in size was 7% for nuclei other than transition-metal guests' own, which passed our check, and 39% for those, which missed it: d³ and d⁵ ions were too small, and the d⁷ and d⁸ ions of Co, Ni and Cu too large."], "members": [{"member": "B_i(0) in 4H-SiC", "note": "never the lowest charge", "HSE06": 0.07, "DD-PBE0": 0.073, "r²SCAN": 0.064, "PBEsol": 0.079}, {"member": "B_i(0) in SiGe, ordered as zinc blende (the real alloy is random)", "note": "never the lowest charge", "HSE06": 0.015, "DD-PBE0": 0.015, "r²SCAN": 0.016, "PBEsol": 0.015}, {"member": "B_i(0) in monoclinic HfO₂", "note": "never the lowest charge", "HSE06": 0.415, "DD-PBE0": 0.413, "r²SCAN": 0.417, "PBEsol": 0.371}, {"member": "B_i(0) in silicon", "note": "never the lowest charge", "HSE06": 0.361, "DD-PBE0": 0.322, "r²SCAN": 0.359, "PBEsol": 0.262}], "agreement": {"margin": 0.02, "all methods": {"on_each_member's_sign": {"agree": 3, "disagree": 0, "too_close_to_tell": 1}, "on_each_pair's_order": {"agree": 6, "disagree": 0}}, "DD-PBE0 against HSE06": {"on_each_member's_sign": {"agree": 3, "disagree": 0, "too_close_to_tell": 1}, "on_each_pair's_order": {"agree": 6, "disagree": 0}, "mean_difference": -0.0095, "mean_absolute_difference_as_percent_of_the_mean_size": 5.1, "mean_absolute_difference_in_changes_between_members_as_percent_of_their_mean_size": 8.6}, "r²SCAN against HSE06": {"on_each_member's_sign": {"agree": 3, "disagree": 0, "too_close_to_tell": 1}, "on_each_pair's_order": {"agree": 6, "disagree": 0}, "mean_difference": -0.00125, "mean_absolute_difference_as_percent_of_the_mean_size": 1.3, "mean_absolute_difference_in_changes_between_members_as_percent_of_their_mean_size": 1.8}, "PBEsol against HSE06": {"on_each_member's_sign": {"agree": 3, "disagree": 0, "too_close_to_tell": 1}, "on_each_pair's_order": {"agree": 6, "disagree": 0}, "mean_difference": -0.0335, "mean_absolute_difference_as_percent_of_the_mean_size": 17.7, "mean_absolute_difference_in_changes_between_members_as_percent_of_their_mean_size": 24.7}}}]}